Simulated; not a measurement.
{"formula": "Ba3Rh7P2", "space_group": "R-3m", "property": "orbital make-up of the electronic states", "method": {"name": "r²SCAN, with Löwdin's projections of the states", "program": "our DFT code", "known_error": "In our tests on 61 crystals, our DFT code and VASP agreed within 0.05 eV on a centre and 1 point on a share nine times in ten, but another choice of orbitals often changes a share by 10 to 60% of itself, and typically moves a centre by 0.1 eV, or by 0.3 for an early metal's d and 0.7 for a metal's p."}, "notes": ["Our DFT code projects the states on free atoms' orbitals, made orthogonal by Löwdin's method, and our own script averages over energy, so counts and shares are approximate.", "A shell's centre is the mean energy of the middle 80% of its filled states, over all its element's atoms, and its marks are the means around their 10% and 90% points. Its count includes its share of the bonds, so a formally empty shell has one too.", "Energies are from the Fermi level, and states are counted down to −12 eV, or −17 for Ba 5p and P 3p. A shell may have gaps between its marks, so its centre is a mean and needn't be a level. Weight in a distant band can pull a mark far out, and the centre too.", "Densities of states are of both spins, and are converged to about 5%, except beside narrow peaks and in dips. Those at the Fermi level are averaged over about 0.1 eV, so beside a steep edge they take in its tail.", "The rest of the states lies in shells that aren't named, such as most elements' outer s, or in no orbital, as between the atoms. Most metals' empty p shells aren't projected on, so their neighbours' counts and shares take in part of that weight.", "The empty d shell of Ba is projected on for the shares, and not for the counts.", "The d shell of Ba is wide enough to take in part of the neighbours' states, so its weight at the Fermi level can be too high.", "These states are calculated without spin–orbit coupling, which would split Ba 5p."], "structure": {"cell": {"a": 5.84, "c": 23.48}, "sites": [["Ba", "3a", 0, 0, 0], ["Ba", "6c", 0, 0, 0.1439], ["Rh", "3b", 0, 0, 0.5], ["Rh", "18h", 0.1575, 0.8425, 0.3993], ["P", "6c", 0, 0, 0.3278]], "relaxed_in": "r²SCAN", "starting_structure": "a guess, made by putting other elements into another crystal's structure, and relaxing or resizing it with learned potentials"}, "values": {"filled_shells": {"Ba 5p": {"electrons_per_atom": 5.9, "centre_eV": -13.21, "lower_mark_eV": -14.0, "upper_mark_eV": -11.9}, "Rh 4d": {"electrons_per_atom": 8.5, "centre_eV": -2.18, "lower_mark_eV": -4.6, "upper_mark_eV": -0.7}, "P 3p": {"electrons_per_atom": 3.4, "centre_eV": -5.43, "lower_mark_eV": -6.6, "upper_mark_eV": -1.8}}, "states_at_the_fermi_level_per_eV_per_atom": 0.61, "mean_states_per_eV_per_atom_in_ranges_from_the_fermi_level": {"−1.5 to 0 eV": 1.28, "−0.3 to 0 eV": 0.64, "0 to 0.3 eV": 0.44, "0 to 1.5 eV": 0.4}, "shares_at_the_fermi_level_percent": {"Rh 4d": 63, "Ba 5d": 13, "P 3p": 9, "the rest": 15}, "states_at_the_fermi_level_per_eV_per_atom_of_its_element": {"Ba 5d": 0.33, "Rh 4d": 0.66, "P 3p": 0.34}}, "ground_state": {"method": "r²SCAN", "program": "our DFT code", "energy_above_hull_meV_per_atom": 0, "magnetic_order": "none"}, "notes_on_the_results": {"notes": ["Within 1.5 eV of the Fermi level the density of states, per eV and atom and averaged over about 0.1 eV, is highest (2.23) at −1.20 eV. Within 1.5 eV of the Fermi level it is lowest (0.24) at +0.65 eV."]}, "run_times": {"this_property": ["Our DFT code, r²SCAN single point with density of states, 2 runs (12 atoms, 7×7×7 k-mesh, 13×13×13 k-mesh for the density of states): 35 to 43 s each on 16 vCPUs (AMD EPYC).", "Of these, the runs added for the analysis of the shells (methods run: r²SCAN) used 9.3 vCPU-minutes.", "Of these, the runs added for the analysis of the Fermi level (methods run: r²SCAN) used 11 vCPU-minutes.", "A calculation may also rest on runs that weren't added for it."]}}